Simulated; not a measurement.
{"material": "P-3m1 CaMg₂Bi₂(0001) on Amm2 BaTiO₃(100)", "family": "junctions of semiconductors and insulators", "design": {"substrate": "BaTiO3 Amm2", "film": "CaMg2Bi2", "fit": 1}, "method": "One abrupt interface between two stoichiometric slabs in vacuum, at 0 K, with the film strained to the substrate. Indices are on the axes of each space group's standard setting. Each crystal was relaxed beforehand in r²SCAN+rVV10 in VASP. The learned potential PET-MAD ranked its faces and endings, and with D3 chose the arrangement, and but for magnetic metals and some other magnets set the film's thinning and inner displacements and each slab's far face, which DFT holds as they are. r²SCAN+rVV10 in our DFT code (PAW, 480 eV, dipole correction) relaxed up to 6 Å on each side of the interface, and the same atoms of each slab alone, for up to three pairs of endings. The values are those of the pair with the highest work of separation less the cost of its two cuts, which is the potential's less what the bare slabs gain in DFT. Band edges are those of the unstrained bulk crystals in HSE06, plus any spin–orbit shift, lined up by the atoms' potentials in each slab's middle, and followed to the interface along any field there. The spin–orbit shifts of CaMg₂Bi₂ are HSE06's own, on that build. They're how far the whole zone's edges move, against the mean potential, when the coupling is turned on. The spin–orbit shifts of BaTiO₃ are from r²SCAN in VASP.", "check_against_measurements": {"summary": "The valence offsets were compared with published measurements on 103 pairs, whatever face was measured, and the conduction offsets on 40, many of them derived from measured gaps. They were 0.91 and 0.93 eV off (root mean square). Half of the valence offsets were within 0.38 eV, but 19 missed by over 1 eV, and the worst by 3.9 eV. Sorted afterwards, those with a face that is said to be made neutral by a partly filled plane, or with a warning of a field, did no better than predicting no change, and those with a gap of over 6 eV were about 1.2 eV off. The work and the dipole are unchecked. About a fifth of the library was added after this comparison: most of its magnets, ordered alloys and semimetals, every crystal of over 24 atoms, and those with Pr, Nd or a noble gas.", "properties": {"valence offset": {"bar": "missed, with a mean error in a change of 0.92 eV, against a bar of 0.35 and 1.76 for predicting no change", "least_change_taken_as_resolved": "0.95 eV"}, "conduction offset": {"bar": "missed, with a mean error in a change of 0.70 eV, against a bar of 0.35 and 1.42 for predicting no change", "least_change_taken_as_resolved": "0.95 eV"}}}, "warnings": ["Nothing tests how far the two crystals would react in time, or whether this interface could be grown. Other faces, endings or oxygen contents can give very different values."], "caution": "Some of these results are doubtful; see the notes after them.", "substrate": {"formula": "BaTiO3", "space_group": "Amm2", "lattice_lengths_A": [3.972, 5.668, 5.683], "face": "(100)", "cells_in_the_ending": 1, "outer_planes_before_relaxing": "TiO₂, BaO at 2.0 Å", "on_the_relaxed_bare_face": "each element's outermost atom lies at a depth of 0.0 Å for O, 0.1 Å for Ti and 1.9 Å for Ba", "hse06_gap_eV": 3.52, "r2scan_rvv10_gap_without_spin_orbit_coupling_eV": 2.44, "spin_orbit_coupling_included": true, "bare_ionisation_energy_eV": 7.51, "bare_electron_affinity_eV": 3.99}, "film": {"formula": "CaMg2Bi2", "space_group": "P-3m1", "lattice_lengths_A": [4.734, 4.734, 7.651], "face": "(0001)", "cells_in_the_ending": 1, "outer_planes_before_relaxing": "Mg, Bi at 1.0 Å, Ca at 2.8 Å", "on_the_relaxed_bare_face": "each element's outermost atom lies at a depth of 0.0 Å for Mg, 0.7 Å for Bi and 2.6 Å for Ca", "note": "The lattice lengths are the unstrained crystal's, and the bare levels the strained film's.", "hse06_gap_eV": 0.5, "r2scan_rvv10_gap_without_spin_orbit_coupling_eV": 1.05, "spin_orbit_coupling_included": true, "bare_ionisation_energy_eV": 3.18, "bare_electron_affinity_eV": 2.68}, "fit": "5 cells of CaMg₂Bi₂(0001) on 6 of BaTiO₃(100), with [1-100] along [011], in 96.6 Å² and 225 atoms; the film is strained by +1.7% and −2.1% in the plane and +0.2% along its normal", "values": {"valence_offset_eV": null, "conduction_offset_eV": null, "work_of_separation_J_per_m2": 1.39, "shortest_distance_across_A": 2.04, "interface_dipole_eV": null, "alignment": null}, "standard_errors": {"valence_offset_eV": null, "conduction_offset_eV": null, "interface_dipole_eV": null}, "definitions": {"valence_offset_eV": "The film's valence edge less the substrate's.", "conduction_offset_eV": "The film's conduction edge less the substrate's.", "work_of_separation_J_per_m2": "The energy to part the interface into two relaxed slabs, with the film still strained.", "shortest_distance_across_A": "The shortest distance between an atom of the substrate and one of the film.", "interface_dipole_eV": "How far joining raises the film's levels against the substrate's, from where a common vacuum level puts them.", "standard_errors": "Rough allowances for tied endings, a field in a slab, charge in r²SCAN's bands or a semimetal's gap on the k-mesh. They aren't statistical, and leave out the method's own error."}, "search": ["the learned potential PET-MAD, with D3's dispersion, relaxed 32 placings of 2 pairs of endings, and has a work of separation of 1.45 J/m² for this one", "BaTiO₃ ends, before relaxing and in one cell of its face, in TiO₂, BaO at 2.0 Å", "CaMg₂Bi₂ ends, before relaxing and in one cell of its face, in Mg, Bi at 1.0 Å, Ca at 2.8 Å"], "other_endings": null, "bonding": "shortest distance across 2.04 Å (Mg–O, the film's atom first); contacts within 1.17 times their covalent radii and 0.7 Å of both atoms' shortest: Mg–O 9.3 per nm² at 2.04–2.27 Å, Bi–Ti 5.2 per nm² at 3.00–3.51 Å", "structure": {"cell_A": [[-8.027, 0.0, 0.0], [3.982, -12.04, 0.0], [0.0, 0.0, 53.76]], "symbols": "Ba O Ti O O Ba O Ti O O Ba O Ti O O Ba O Ti O O Ba O Ti O O Ba O Ti O O Ba O Ti O O Ba O Ti O O Ba O Ti O O Ba O Ti O O Ba O Ti O O Ba O Ti O O Ba O Ti O O Ba O Ti O O Ba O Ti O O Ba O Ti O O Ba O Ti O O Ba O Ti O O Ba O Ti O O Ba O Ti O O Ba O Ti O O Ba O Ti O O Ba O Ti O O Ba O Ti O O Ba O Ti O O Ba O Ti O O Ba O Ti O O Ba O Ti O O Ba O Ti O O Ba O Ti O O Mg Bi Ca Bi Mg Mg Bi Ca Bi Mg Mg Bi Ca Bi Mg Mg Bi Ca Bi Mg Mg Bi Ca Bi Mg Mg Bi Ca Bi Mg Mg Bi Ca Bi Mg Mg Bi Ca Bi Mg Mg Bi Ca Bi Mg Mg Bi Ca Bi Mg Mg Bi Ca Bi Mg Mg Bi Ca Bi Mg Mg Bi Ca Bi Mg Mg Bi Ca Bi Mg Mg Bi Ca Bi Mg", "substrate_atoms": 150, "positions_from_the_learned_potential_A": [[-4.03, -8.03, 6.66], [-1.97, -5.96, 6.61], [-2.05, -6.05, 8.5], [-1.99, -7.96, 8.51], [-3.96, -5.98, 8.51], [-4.03, -8.02, 10.55], [-1.97, -5.96, 10.54], [-2.06, -6.06, 12.51], [-1.98, -7.95, 12.51], [-3.95, -5.97, 12.51], [-4.03, -8.02, 14.5], [-1.97, -5.97, 14.5], [-2.06, -6.06, 16.48], [-1.98, -7.95, 16.48], [-3.95, -5.97, 16.48], [-4.03, -8.02, 18.47], [-1.97, -5.97, 18.47], [-2.06, -6.03, 20.4], [-1.98, -7.92, 20.48], [-3.93, -5.96, 20.47], [-3.96, -8.02, 22.46], [-1.98, -5.92, 22.56], [-2.07, -6.07, 24.5], [-1.91, -7.88, 24.58], [-3.95, -5.86, 24.63], [-4.02, -4.02, 6.66], [-1.96, -1.95, 6.61], [-2.04, -2.04, 8.5], [-1.98, -3.95, 8.51], [-3.95, -1.97, 8.51], [-4.02, -4.01, 10.55], [-1.96, -1.95, 10.54], [-2.05, -2.05, 12.51], [-1.97, -3.93, 12.51], [-3.94, -1.96, 12.51], [-4.02, -4.01, 14.5], [-1.96, -1.95, 14.5], [-2.05, -2.05, 16.48], [-1.97, -3.93, 16.48], [-3.94, -1.96, 16.48], [-4.02, -4.01, 18.47], [-1.96, -1.95, 18.47], [-2.05, -2.03, 20.41], [-1.97, -3.93, 20.47], [-3.92, -1.95, 20.47], [-3.98, -4.0, 22.47], [-1.96, -1.93, 22.47], [-2.11, -1.92, 24.38], [-1.81, -3.74, 24.6], [-3.95, -1.86, 24.51], [-4.01, -0.0, 6.66], [2.04, -9.98, 6.61], [1.95, -10.07, 8.5], [2.02, -11.97, 8.51], [0.04, -9.99, 8.51], [-0.03, -12.04, 10.55], [2.03, -9.98, 10.54], [1.94, -10.07, 12.51], [2.02, -11.96, 12.51], [0.06, -9.98, 12.51], [-0.03, -12.03, 14.5], [2.04, -9.98, 14.5], [1.94, -10.07, 16.48], [2.02, -11.96, 16.48], [0.06, -9.98, 16.48], [-0.03, -12.03, 18.47], [2.04, -9.98, 18.47], [1.95, -10.08, 20.38], [2.04, -11.95, 20.46], [0.06, -9.99, 20.46], [-0.05, -12.02, 22.4], [2.06, -9.94, 22.4], [1.93, -10.03, 24.23], [1.93, -11.85, 24.28], [0.11, -9.74, 24.53], [-0.02, -8.03, 6.66], [-5.98, -5.96, 6.61], [1.96, -6.05, 8.5], [2.03, -7.96, 8.51], [0.05, -5.98, 8.51], [-0.02, -8.02, 10.55], [-5.98, -5.96, 10.54], [1.95, -6.06, 12.51], [2.03, -7.95, 12.51], [0.07, -5.97, 12.51], [-0.02, -8.02, 14.5], [-5.98, -5.97, 14.5], [1.95, -6.06, 16.48], [2.03, -7.95, 16.48], [0.07, -5.97, 16.48], [-0.02, -8.02, 18.47], [-5.98, -5.97, 18.47], [1.96, -6.07, 20.39], [2.04, -7.93, 20.44], [0.07, -5.96, 20.47], [-0.04, -8.01, 22.37], [-5.95, -5.97, 22.41], [1.96, -6.14, 24.26], [2.1, -7.95, 24.25], [0.14, -6.13, 24.52], [-0.01, -4.02, 6.66], [-5.97, -1.95, 6.61], [-6.05, -2.04, 8.5], [-5.99, -3.95, 8.51], [0.06, -1.97, 8.51], [-0.0, -4.01, 10.55], [-5.97, -1.95, 10.54], [-6.07, -2.05, 12.51], [-5.98, -3.93, 12.51], [0.08, -1.96, 12.51], [-0.01, -4.01, 14.5], [-5.97, -1.95, 14.5], [-6.07, -2.05, 16.48], [-5.98, -3.93, 16.48], [0.08, -1.96, 16.48], [-0.01, -4.01, 18.47], [-5.97, -1.95, 18.47], [-6.07, -2.07, 20.43], [-5.97, -3.92, 20.47], [0.09, -1.96, 20.48], [-0.04, -4.01, 22.45], [-5.95, -1.94, 22.45], [-6.05, -2.22, 24.38], [-6.02, -4.02, 24.29], [0.16, -1.99, 24.52], [-8.02, -0.0, 6.66], [-1.98, -9.98, 6.61], [-2.06, -10.07, 8.5], [-2.0, -11.97, 8.51], [-3.97, -9.99, 8.51], [-4.04, -12.04, 10.55], [-1.98, -9.98, 10.54], [-2.07, -10.07, 12.51], [-1.99, -11.96, 12.51], [-3.96, -9.98, 12.51], [-4.04, -12.03, 14.5], [-1.98, -9.98, 14.5], [-2.07, -10.07, 16.48], [-1.99, -11.96, 16.48], [-3.96, -9.98, 16.48], [-4.04, -12.03, 18.47], [-1.98, -9.98, 18.47], [-2.08, -10.08, 20.4], [-2.0, -11.93, 20.47], [-3.94, -9.97, 20.47], [-7.98, -0.02, 22.5], [-1.99, -9.97, 22.54], [-2.05, -10.14, 24.48], [-1.78, -11.93, 24.56], [-3.96, -10.06, 24.62], [-5.57, -3.04, 47.15], [-4.28, -5.45, 46.52], [1.08, -5.45, 44.55], [-5.61, -3.04, 42.68], [-4.31, -5.45, 41.69], [-5.58, -3.04, 39.72], [-4.28, -5.45, 38.72], [1.07, -5.45, 36.87], [-5.61, -3.04, 35.02], [-4.31, -5.45, 34.02], [-5.58, -3.04, 32.06], [-4.29, -5.45, 31.08], [1.08, -5.41, 29.18], [-5.69, -2.91, 27.39], [-4.22, -5.36, 26.59], [-1.58, -10.26, 47.15], [-4.27, -0.63, 46.52], [-6.93, -0.63, 44.55], [-1.61, -10.27, 42.68], [-4.3, -0.63, 41.69], [-1.59, -10.26, 39.72], [-4.27, -0.63, 38.72], [-6.94, -0.63, 36.87], [-1.61, -10.27, 35.02], [-4.3, -0.63, 34.02], [-1.59, -10.26, 32.06], [-4.28, -0.64, 31.08], [-6.98, -0.63, 29.16], [-1.55, -10.16, 27.5], [-4.34, -0.41, 26.05], [-1.55, -0.63, 47.15], [-0.26, -3.04, 46.52], [-2.93, -3.04, 44.55], [-1.59, -0.63, 42.68], [-0.29, -3.04, 41.69], [-1.56, -0.63, 39.72], [-0.26, -3.04, 38.72], [-2.93, -3.04, 36.87], [-1.59, -0.63, 35.02], [-0.29, -3.04, 34.02], [-1.56, -0.63, 32.06], [-0.27, -3.04, 31.08], [-2.96, -3.07, 29.15], [-1.67, -0.79, 27.34], [-0.32, -3.36, 26.1], [-1.56, -5.45, 47.15], [-0.27, -7.85, 46.52], [-2.94, -7.86, 44.55], [-1.6, -5.45, 42.68], [-0.3, -7.86, 41.69], [-1.57, -5.45, 39.72], [-0.27, -7.86, 38.72], [-2.95, -7.86, 36.87], [-1.6, -5.45, 35.02], [-0.3, -7.86, 34.02], [-1.57, -5.45, 32.06], [-0.27, -7.86, 31.09], [-2.95, -7.86, 29.2], [-1.54, -5.61, 27.46], [-0.15, -7.99, 25.78], [2.44, -7.85, 47.15], [-4.29, -10.26, 46.52], [1.07, -10.26, 44.55], [2.41, -7.86, 42.68], [-4.32, -10.27, 41.69], [2.43, -7.86, 39.72], [-4.29, -10.27, 38.72], [1.06, -10.27, 36.87], [2.41, -7.86, 35.02], [-4.32, -10.27, 34.02], [2.43, -7.86, 32.06], [-4.3, -10.27, 31.08], [1.08, -10.33, 29.17], [2.3, -7.85, 27.49], [-4.23, -10.31, 26.63]], "relaxed_positions_A": [[-4.03, -8.03, 6.66], [-1.97, -5.96, 6.61], [-2.05, -6.05, 8.5], [-1.99, -7.96, 8.51], [-3.96, -5.98, 8.51], [-4.03, -8.02, 10.55], [-1.97, -5.96, 10.54], [-2.06, -6.06, 12.51], [-1.98, -7.95, 12.51], [-3.95, -5.97, 12.51], [-4.03, -8.02, 14.5], [-1.97, -5.97, 14.5], [-2.06, -6.06, 16.48], [-1.98, -7.95, 16.48], [-3.95, -5.97, 16.48], [-4.03, -8.02, 18.47], [-1.97, -5.97, 18.47], [-2.07, -6.04, 20.44], [-1.98, -7.93, 20.47], [-3.93, -5.97, 20.47], [-3.94, -8.03, 22.48], [-1.98, -5.93, 22.53], [-2.06, -6.07, 24.51], [-1.92, -7.9, 24.56], [-3.94, -5.86, 24.6], [-4.02, -4.02, 6.66], [-1.96, -1.95, 6.61], [-2.04, -2.04, 8.5], [-1.98, -3.95, 8.51], [-3.95, -1.97, 8.51], [-4.02, -4.01, 10.55], [-1.96, -1.95, 10.54], [-2.05, -2.05, 12.51], [-1.97, -3.93, 12.51], [-3.94, -1.96, 12.51], [-4.02, -4.01, 14.5], [-1.96, -1.95, 14.5], [-2.05, -2.05, 16.48], [-1.97, -3.93, 16.48], [-3.94, -1.96, 16.48], [-4.02, -4.01, 18.47], [-1.96, -1.95, 18.47], [-2.05, -2.04, 20.44], [-1.97, -3.93, 20.46], [-3.92, -1.95, 20.46], [-3.98, -4.01, 22.49], [-1.95, -1.94, 22.46], [-2.11, -1.93, 24.4], [-1.8, -3.76, 24.6], [-3.94, -1.88, 24.51], [-4.01, -0.0, 6.66], [2.04, -9.98, 6.61], [1.95, -10.07, 8.5], [2.02, -11.97, 8.51], [0.04, -9.99, 8.51], [-0.03, -12.04, 10.55], [2.03, -9.98, 10.54], [1.94, -10.07, 12.51], [2.02, -11.96, 12.51], [0.06, -9.98, 12.51], [-0.03, -12.03, 14.5], [2.04, -9.98, 14.5], [1.94, -10.07, 16.48], [2.02, -11.96, 16.48], [0.06, -9.98, 16.48], [-0.03, -12.03, 18.47], [2.04, -9.98, 18.47], [1.95, -10.08, 20.41], [2.04, -11.96, 20.46], [0.06, -9.99, 20.46], [-0.05, -12.03, 22.41], [2.05, -9.95, 22.4], [1.92, -10.04, 24.25], [1.92, -11.86, 24.27], [0.11, -9.74, 24.52], [-0.02, -8.03, 6.66], [-5.98, -5.96, 6.61], [1.96, -6.05, 8.5], [2.03, -7.96, 8.51], [0.05, -5.98, 8.51], [-0.02, -8.02, 10.55], [-5.98, -5.96, 10.54], [1.95, -6.06, 12.51], [2.03, -7.95, 12.51], [0.07, -5.97, 12.51], [-0.02, -8.02, 14.5], [-5.98, -5.97, 14.5], [1.95, -6.06, 16.48], [2.03, -7.95, 16.48], [0.07, -5.97, 16.48], [-0.02, -8.02, 18.47], [-5.98, -5.97, 18.47], [1.95, -6.07, 20.43], [2.05, -7.94, 20.45], [0.07, -5.97, 20.47], [-0.05, -8.02, 22.38], [-5.95, -5.95, 22.41], [1.95, -6.18, 24.28], [2.11, -7.96, 24.19], [0.12, -6.17, 24.51], [-0.01, -4.02, 6.66], [-5.97, -1.95, 6.61], [-6.05, -2.04, 8.5], [-5.99, -3.95, 8.51], [0.06, -1.97, 8.51], [-0.0, -4.01, 10.55], [-5.97, -1.95, 10.54], [-6.07, -2.05, 12.51], [-5.98, -3.93, 12.51], [0.08, -1.96, 12.51], [-0.01, -4.01, 14.5], [-5.97, -1.95, 14.5], [-6.07, -2.05, 16.48], [-5.98, -3.93, 16.48], [0.08, -1.96, 16.48], [-0.01, -4.01, 18.47], [-5.97, -1.95, 18.47], [-6.07, -2.07, 20.45], [-5.97, -3.93, 20.46], [0.08, -1.96, 20.48], [-0.04, -4.02, 22.46], [-5.94, -1.95, 22.45], [-6.06, -2.23, 24.4], [-6.03, -4.03, 24.32], [0.15, -2.0, 24.51], [-8.02, -0.0, 6.66], [-1.98, -9.98, 6.61], [-2.06, -10.07, 8.5], [-2.0, -11.97, 8.51], [-3.97, -9.99, 8.51], [-4.04, -12.04, 10.55], [-1.98, -9.98, 10.54], [-2.07, -10.07, 12.51], [-1.99, -11.96, 12.51], [-3.96, -9.98, 12.51], [-4.04, -12.03, 14.5], [-1.98, -9.98, 14.5], [-2.07, -10.07, 16.48], [-1.99, -11.96, 16.48], [-3.96, -9.98, 16.48], [-4.04, -12.03, 18.47], [-1.98, -9.98, 18.47], [-2.08, -10.08, 20.44], [-2.0, -11.94, 20.46], [-3.95, -9.98, 20.47], [-7.98, -0.02, 22.51], [-1.98, -9.99, 22.52], [-2.05, -10.15, 24.5], [-1.77, -11.96, 24.56], [-3.96, -10.08, 24.62], [-5.6, -3.03, 47.17], [-4.3, -5.44, 46.54], [1.05, -5.44, 44.57], [-5.63, -3.03, 42.7], [-4.33, -5.44, 41.7], [-5.61, -3.03, 39.74], [-4.31, -5.44, 38.74], [1.05, -5.44, 36.89], [-5.63, -3.03, 35.03], [-4.33, -5.44, 34.04], [-5.61, -3.03, 32.07], [-4.31, -5.44, 31.07], [1.04, -5.42, 29.21], [-5.71, -2.88, 27.39], [-4.24, -5.28, 26.54], [-1.6, -10.25, 47.17], [-4.29, -0.62, 46.54], [-6.96, -0.62, 44.57], [-1.64, -10.26, 42.7], [-4.32, -0.63, 41.7], [-1.61, -10.26, 39.74], [-4.29, -0.63, 38.74], [-6.97, -0.63, 36.89], [-1.64, -10.26, 35.03], [-4.32, -0.63, 34.04], [-1.61, -10.26, 32.07], [-4.3, -0.63, 31.07], [-7.0, -0.62, 29.21], [-1.6, -10.15, 27.49], [-4.38, -0.44, 26.06], [-1.58, -0.62, 47.17], [-0.28, -3.03, 46.54], [-2.95, -3.03, 44.57], [-1.61, -0.63, 42.7], [-0.31, -3.03, 41.7], [-1.59, -0.62, 39.74], [-0.29, -3.03, 38.74], [-2.96, -3.03, 36.89], [-1.61, -0.63, 35.03], [-0.31, -3.03, 34.04], [-1.59, -0.62, 32.07], [-0.29, -3.04, 31.08], [-2.97, -3.05, 29.19], [-1.68, -0.79, 27.29], [-0.33, -3.37, 26.08], [-1.59, -5.44, 47.17], [-0.3, -7.85, 46.54], [-2.97, -7.85, 44.57], [-1.63, -5.44, 42.7], [-0.33, -7.85, 41.7], [-1.6, -5.44, 39.74], [-0.3, -7.85, 38.74], [-2.97, -7.85, 36.89], [-1.63, -5.44, 35.03], [-0.33, -7.85, 34.04], [-1.6, -5.44, 32.07], [-0.3, -7.85, 31.08], [-3.02, -7.85, 29.24], [-1.59, -5.64, 27.44], [-0.22, -8.01, 25.79], [2.42, -7.85, 47.17], [-4.32, -10.25, 46.54], [1.04, -10.26, 44.57], [2.38, -7.85, 42.7], [-4.35, -10.26, 41.7], [2.41, -7.85, 39.74], [-4.32, -10.26, 38.74], [1.03, -10.26, 36.89], [2.38, -7.85, 35.03], [-4.35, -10.26, 34.04], [2.41, -7.85, 32.07], [-4.33, -10.27, 31.07], [1.04, -10.29, 29.19], [2.29, -7.81, 27.37], [-4.25, -10.31, 26.63]], "largest_force_eV_per_A": 0.032}, "notes_on_the_results": {"warnings": ["The slab of BaTiO₃ carries a field. The values are less sure for that.", "The comparison with measurements had no search of the whole zone, and took every spin–orbit shift from r²SCAN, so it doesn't test how the edges of CaMg₂Bi₂ are found here."], "why_null": "Values of valence_offset_eV, conduction_offset_eV, interface_dipole_eV, alignment and other_endings that aren't known to be sound are left out."}, "run_times": ["structure search with the learned potential PET-MAD and D3 (225 atoms): 531 s on 16 vCPUs (AMD EPYC).", "r²SCAN+rVV10 potentials and edges of a bulk crystal in our DFT code, 2 runs (5 atoms): 5 to 17 s each on 16 vCPUs (AMD EPYC, Intel Xeon).", "HSE06 band edges of a bulk crystal in our DFT code, 2 runs (5 atoms): 15 to 19 s each on 16 vCPUs (AMD EPYC, Intel Xeon).", "r²SCAN+rVV10 relaxation of a slab in our DFT code, 5 runs (75 to 225 atoms): 90 to 1,026 s each on 16 vCPUs (Intel Xeon).", "r²SCAN+rVV10 single point of a slab in our DFT code, 5 runs (75 to 225 atoms): 68 to 592 s each on 16 vCPUs (Intel Xeon).", "HSE06 band edges of BaTiO₃, at listed points and over the zone, in our DFT code (5 atoms): 12 s on 16 vCPUs (Intel Xeon).", "HSE06 band edges of CaMg₂Bi₂, at listed points and over the zone, in our DFT code (5 atoms): 13 s on 16 vCPUs (AMD EPYC).", "HSE06 band edges of CaMg₂Bi₂ over the zone, without and with spin–orbit coupling, each started from r²SCAN, in our DFT code (5 atoms): 109 s on 16 vCPUs (Intel Xeon)."]}